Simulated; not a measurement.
{"series": "added HX (3.1 per nm², or 4/3 for each (1×1) cell of the unreconstructed face), on bare monoclinic HfO₂(-111)", "what_changes": "the halogen X", "about": "These values are gathered from the members' own records, and the series may have further members that aren't given here. A pair of members is compared in the methods that have both. The methods disagree on it if two put it in opposite orders, each by more than any stated margin, and it's otherwise too close to tell if one is within that margin. Signs are counted likewise. A percentage is null where the mean size is within the margin. Agreement between methods doesn't show that they're right.", "quantities": [{"quantity": "the mean energy of HX(g) → HX(surface, split or whole), in eV", "methods_and_checks": ["r²SCAN+rVV10, on the lowest structures that a search on learned potentials and DFT's relaxations found. A mean or a change counts from the starting surface. RPBE, rev-vdW-DF2 and HSE06 are single points on the r²SCAN+rVV10 structures and lattice, and of those only rev-vdW-DF2 has dispersion. The cell keeps the untreated lattice, so a modified layer can be strained. Energies have no zero-point, thermal or spin–orbit terms, and none is a barrier. These values haven't been checked against measurements."], "members": [{"member": "F", "note": "Back bonds broken in the cell: 1. Added atoms that lie beneath a neighbour, other than H on N, O or a halogen: 0. Still whole: 0 of the 4 HF. A structure with no broken back bond, and no added atom beneath a neighbour, is within 0.01 eV for each added atom, which is too near to rank.", "r²SCAN+rVV10": -2.11, "RPBE": -1.4, "rev-vdW-DF2": -1.84, "HSE06": -1.84}, {"member": "Cl", "note": "Back bonds broken in the cell: 2. Added atoms that lie beneath a neighbour, other than H on N, O or a halogen: 0. Still whole: 0 of the 4 HCl. New bonds among the surface's own atoms: 1 Hf–O. Formed, and still on the surface: 1 H₂O (1 bonded to an atom of the surface).", "r²SCAN+rVV10": -2.03, "RPBE": -1.1, "rev-vdW-DF2": -1.76, "HSE06": -1.67}, {"member": "Br", "note": "Back bonds broken in the cell: 2. Added atoms that lie beneath a neighbour, other than H on N, O or a halogen: 0. Still whole: 0 of the 4 HBr. New bonds among the surface's own atoms: 1 Hf–O. Formed, and still on the surface: 1 H₂O (1 bonded to an atom of the surface).", "r²SCAN+rVV10": -2.09, "RPBE": -1.11, "rev-vdW-DF2": -1.8, "HSE06": -1.71}], "agreement": {"margin": 0.03, "all methods": {"on_each_member's_sign": {"agree": 3, "disagree": 0}, "on_each_pair's_order": {"agree": 1, "disagree": 0, "too_close_to_tell": 2}}, "RPBE against r²SCAN+rVV10": {"on_each_member's_sign": {"agree": 3, "disagree": 0}, "on_each_pair's_order": {"agree": 1, "disagree": 0, "too_close_to_tell": 2}, "mean_difference": 0.873, "mean_absolute_difference_as_percent_of_the_mean_size": 42.1, "mean_absolute_difference_in_changes_between_members_as_percent_of_their_mean_size": 337.5}, "rev-vdW-DF2 against r²SCAN+rVV10": {"on_each_member's_sign": {"agree": 3, "disagree": 0}, "on_each_pair's_order": {"agree": 2, "disagree": 0, "too_close_to_tell": 1}, "mean_difference": 0.277, "mean_absolute_difference_as_percent_of_the_mean_size": 13.3, "mean_absolute_difference_in_changes_between_members_as_percent_of_their_mean_size": 25.0}, "HSE06 against r²SCAN+rVV10": {"on_each_member's_sign": {"agree": 3, "disagree": 0}, "on_each_pair's_order": {"agree": 2, "disagree": 0, "too_close_to_tell": 1}, "mean_difference": 0.337, "mean_absolute_difference_as_percent_of_the_mean_size": 16.2, "mean_absolute_difference_in_changes_between_members_as_percent_of_their_mean_size": 137.5}}}, {"quantity": "the rise of the vacuum level over the slab's inside, in eV", "methods_and_checks": ["r²SCAN+rVV10, on the lowest structures that a search on learned potentials and DFT's relaxations found. A mean or a change counts from the starting surface. RPBE, rev-vdW-DF2 and HSE06 are single points on the r²SCAN+rVV10 structures and lattice, and of those only rev-vdW-DF2 has dispersion. The cell keeps the untreated lattice, so a modified layer can be strained. Energies have no zero-point, thermal or spin–orbit terms, and none is a barrier. These values haven't been checked against measurements. A rebuilt layer's shift of levels depends on the structure that its search ended in, which all the methods share. In 76 such layers a second search moved it by a mean 22% (0.24 eV) in r²SCAN+rVV10, and by up to 2 eV, with a change of sign. It moved 78 plain overlayers' shifts by a mean 4%, and seven of those by 0.05 to 0.5 eV."], "members": [{"member": "F", "r²SCAN+rVV10": 0.37, "RPBE": 0.38, "rev-vdW-DF2": 0.32, "HSE06": 0.43}, {"member": "Cl", "r²SCAN+rVV10": 0.27, "RPBE": 0.33, "rev-vdW-DF2": 0.24, "HSE06": 0.29}, {"member": "Br", "r²SCAN+rVV10": 0.43, "RPBE": 0.48, "rev-vdW-DF2": 0.37, "HSE06": 0.45}], "agreement": {"margin": 0.03, "all methods": {"on_each_member's_sign": {"agree": 3, "disagree": 0}, "on_each_pair's_order": {"agree": 2, "disagree": 0, "too_close_to_tell": 1}}, "RPBE against r²SCAN+rVV10": {"on_each_member's_sign": {"agree": 3, "disagree": 0}, "on_each_pair's_order": {"agree": 3, "disagree": 0}, "mean_difference": 0.04, "mean_absolute_difference_as_percent_of_the_mean_size": 11.2, "mean_absolute_difference_in_changes_between_members_as_percent_of_their_mean_size": 31.2}, "rev-vdW-DF2 against r²SCAN+rVV10": {"on_each_member's_sign": {"agree": 3, "disagree": 0}, "on_each_pair's_order": {"agree": 3, "disagree": 0}, "mean_difference": -0.0467, "mean_absolute_difference_as_percent_of_the_mean_size": 13.1, "mean_absolute_difference_in_changes_between_members_as_percent_of_their_mean_size": 18.7}, "HSE06 against r²SCAN+rVV10": {"on_each_member's_sign": {"agree": 3, "disagree": 0}, "on_each_pair's_order": {"agree": 2, "disagree": 0, "too_close_to_tell": 1}, "mean_difference": 0.0333, "mean_absolute_difference_as_percent_of_the_mean_size": 9.3, "mean_absolute_difference_in_changes_between_members_as_percent_of_their_mean_size": 25.0}}}, {"quantity": "the energy to take off H₂O(g), in eV", "methods_and_checks": ["r²SCAN+rVV10. Each value is one local removal from the lowest structure that a search found, with ligands from within 5 Å. What stays behind was only relaxed, so a value is an upper bound, and can jump by several eV between members with the atom that was within reach and how well its hole heals. All the methods share those structures, so their agreement doesn't make such a jump a trend in etching. None has been checked against a measurement. RPBE, rev-vdW-DF2 and HSE06 are single points on the r²SCAN+rVV10 structures and lattice, and of those only rev-vdW-DF2 has dispersion. The cell keeps the untreated lattice, so a modified layer can be strained. Energies have no zero-point, thermal or spin–orbit terms, and none is a barrier."], "members": [{"member": "F", "note": "Bonds cut: 2 Hf–O and 1 O–H. It had 1 of its 2 ligands, and took 1 from other atoms.", "r²SCAN+rVV10": 1.64, "RPBE": 0.83, "rev-vdW-DF2": 1.38, "HSE06": 1.42}, {"member": "Cl", "note": "Bonds cut: 1 Hf–O. It had 2 of its 2 ligands already.", "r²SCAN+rVV10": 1.42, "RPBE": 0.78, "rev-vdW-DF2": 1.25, "HSE06": 1.11}, {"member": "Br", "note": "Bonds cut: 1 Hf–O. It had 2 of its 2 ligands already.", "r²SCAN+rVV10": 1.43, "RPBE": 0.78, "rev-vdW-DF2": 1.26, "HSE06": 1.11}], "agreement": {"margin": 0.03, "all methods": {"on_each_member's_sign": {"agree": 3, "disagree": 0}, "on_each_pair's_order": {"agree": 2, "disagree": 0, "too_close_to_tell": 1}}, "RPBE against r²SCAN+rVV10": {"on_each_member's_sign": {"agree": 3, "disagree": 0}, "on_each_pair's_order": {"agree": 2, "disagree": 0, "too_close_to_tell": 1}, "mean_difference": -0.7, "mean_absolute_difference_as_percent_of_the_mean_size": 46.8, "mean_absolute_difference_in_changes_between_members_as_percent_of_their_mean_size": 77.3}, "rev-vdW-DF2 against r²SCAN+rVV10": {"on_each_member's_sign": {"agree": 3, "disagree": 0}, "on_each_pair's_order": {"agree": 2, "disagree": 0, "too_close_to_tell": 1}, "mean_difference": -0.2, "mean_absolute_difference_as_percent_of_the_mean_size": 13.4, "mean_absolute_difference_in_changes_between_members_as_percent_of_their_mean_size": 40.9}, "HSE06 against r²SCAN+rVV10": {"on_each_member's_sign": {"agree": 3, "disagree": 0}, "on_each_pair's_order": {"agree": 2, "disagree": 0, "too_close_to_tell": 1}, "mean_difference": -0.283, "mean_absolute_difference_as_percent_of_the_mean_size": 18.9, "mean_absolute_difference_in_changes_between_members_as_percent_of_their_mean_size": 45.5}}}]}